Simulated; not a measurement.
{"series": "Adsorption of AlMe3 on fluorinated SiO₂", "what_changes": "its form and face", "about": "These values are gathered from the members' own records, and the series may have further members that aren't given here. A pair of members is compared in the methods that have both. The methods disagree on it if two put it in opposite orders, each by more than any stated margin, and it's otherwise too close to tell if one is within that margin. Signs are counted likewise. A percentage is null where the mean size is within the margin. Agreement between methods doesn't show that they're right.", "quantities": [{"quantity": "adsorption energy, in eV", "methods_and_checks": ["Plane-wave PAW DFT, with one adsorbate in a periodic slab's cell. A learned potential proposed the poses, r²SCAN+rVV10 relaxed the best, and the other functionals took its lowest structure, which they relaxed again on metals and left as it was elsewhere, so another form may be lower in them. Each value is for the lowest structure found in which the adsorbate stays whole, counted from the clean slab and the free adsorbate, and is negative for binding. A member that reacted in every start, or in effect in its lowest structure, is missing. Reactions weren't searched for and no barrier was calculated, so a member with no remark on a lower product may be only metastable too. Members can also differ in their cell, as each one's coverage shows, and unlike surfaces in their slab's thickness and in how fully they're ended."], "members": [{"member": "α-quartz SiO₂(0001) with 9.7 F per nm²", "note": "0.7 per nm²; Al partly bonded to the surface's F at 2.19 Å; counted from the monomer, though its vapour can be largely dimers; the search also met a lower product of a reaction, at -1.39 eV in r²SCAN+rVV10; its class is unchecked against measurements", "r²SCAN+rVV10": -0.46, "rev-vdW-DF2": -0.36, "RPBE-D3": -0.33, "HSE06-D3": -0.46, "ωB97M-V": -0.45}, {"member": "α-cristobalite SiO₂(101) with 4.9 F per nm²", "note": "0.6 per nm²; Al partly bonded to the surface's F at 2.23 Å; counted from the monomer, though its vapour can be largely dimers; its class is unchecked against measurements", "r²SCAN+rVV10": -0.53, "rev-vdW-DF2": -0.41, "RPBE-D3": -0.38, "HSE06-D3": -0.53, "ωB97M-V": -0.53}, {"member": "amorphous SiO₂ with 4.1 F per nm²", "note": "0.7 per nm²; Al partly bonded to the surface's F at 2.26 Å, reaching below the outermost atoms; counted from a metastable form of the clean slab; counted from the monomer, though its vapour can be largely dimers; the search also met a lower product of a reaction, at -2.20 eV in r²SCAN+rVV10; its class is unchecked against measurements", "r²SCAN+rVV10": -0.59, "rev-vdW-DF2": -0.47, "RPBE-D3": -0.43, "HSE06-D3": -0.63, "ωB97M-V": -0.61}], "agreement": {"margin": 0.05, "all methods": {"on_each_member's_sign": {"agree": 3, "disagree": 0}, "on_each_pair's_order": {"agree": 1, "disagree": 0, "too_close_to_tell": 2}}, "rev-vdW-DF2 against r²SCAN+rVV10": {"on_each_member's_sign": {"agree": 3, "disagree": 0}, "on_each_pair's_order": {"agree": 2, "disagree": 0, "too_close_to_tell": 1}, "mean_difference": 0.113, "mean_absolute_difference_as_percent_of_the_mean_size": 21.5, "mean_absolute_difference_in_changes_between_members_as_percent_of_their_mean_size": 15.4}, "RPBE-D3 against r²SCAN+rVV10": {"on_each_member's_sign": {"agree": 3, "disagree": 0}, "on_each_pair's_order": {"agree": 1, "disagree": 0, "too_close_to_tell": 2}, "mean_difference": 0.147, "mean_absolute_difference_as_percent_of_the_mean_size": 27.8, "mean_absolute_difference_in_changes_between_members_as_percent_of_their_mean_size": 23.1}, "HSE06-D3 against r²SCAN+rVV10": {"on_each_member's_sign": {"agree": 3, "disagree": 0}, "on_each_pair's_order": {"agree": 3, "disagree": 0}, "mean_difference": -0.0133, "mean_absolute_difference_as_percent_of_the_mean_size": 2.5, "mean_absolute_difference_in_changes_between_members_as_percent_of_their_mean_size": 30.8}, "ωB97M-V against r²SCAN+rVV10": {"on_each_member's_sign": {"agree": 3, "disagree": 0}, "on_each_pair's_order": {"agree": 3, "disagree": 0}, "mean_difference": -0.00333, "mean_absolute_difference_as_percent_of_the_mean_size": 1.9, "mean_absolute_difference_in_changes_between_members_as_percent_of_their_mean_size": 23.1}}}]}